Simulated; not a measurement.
{"formula": "LiBaInSb2", "space_group": "I-4m2", "property": "orbital make-up of the electronic states", "method": {"name": "r²SCAN+rVV10, with Löwdin's projections of the states", "program": "our DFT code", "known_error": "In our tests on 61 crystals, our DFT code and VASP agreed within 0.05 eV on a centre and 1 point on a share nine times in ten, but another choice of orbitals often changes a share by 10 to 60% of itself, and typically moves a centre by 0.1 eV, or by 0.3 for an early metal's d and 0.7 for a metal's p."}, "notes": ["Our DFT code projects the states on free atoms' orbitals, made orthogonal by Löwdin's method, and our own script averages over energy, so counts and shares are approximate.", "A shell's centre is the mean energy of the middle 80% of its filled states, over all its element's atoms, and its marks are the means around their 10% and 90% points. Its count includes its share of the bonds, so a formally empty shell has one too.", "Energies are from the valence-band top, and states are counted down to −17 eV. A shell may have gaps between its marks, so its centre is a mean and needn't be a level. Weight in a distant band can pull a mark far out, and the centre too.", "The shares of the highest filled and the lowest empty state are means over any states that are degenerate with them. Those within 0.3 eV can differ, since a flatter band nearby can outweigh that state.", "The rest of the states lies in shells that aren't named, such as most elements' outer s, or in no orbital, as between the atoms. Most metals' empty p shells aren't projected on, so their neighbours' counts and shares take in part of that weight.", "The empty d shell of Ba is projected on for the shares, and not for the counts.", "The d shell of Ba is wide enough to take in part of the neighbours' states, so its weight in the filled states can be too high.", "These states are calculated without spin–orbit coupling, which would split Ba 5p, In 5p and Sb 5p, and could mix or swap the make-up of the band edges.", "The remaining notes are on the crystal's structure and ground state.", "The ground state's two gaps alone don't show whether spin–orbit coupling has inverted the bands.", "With spin–orbit coupling a gap in r²SCAN+rVV10 is usually too narrow, unless the bands are inverted, so it needn't be nearer the real one than the gap without."], "caution": "The crystal's structure or ground state is in some doubt; see the notes after the results.", "structure": {"cell": {"a": 4.496, "c": 14.719}, "sites": [["Li", "2a", 0, 0, 0], ["Ba", "2c", 0, 0.5, 0.25], ["In", "2b", 0, 0, 0.5], ["Sb", "4f", 0, 0.5, 0.6224]], "relaxed_in": "r²SCAN+rVV10", "starting_structure": "a guess, made by putting other elements into another crystal's structure, and relaxing or resizing it with learned potentials"}, "values": {"filled_shells": {"Ba 5p": {"electrons_per_atom": 6.0, "centre_eV": -14.4, "lower_mark_eV": -14.5, "upper_mark_eV": -14.3}, "In 5s": {"electrons_per_atom": 1.1, "centre_eV": -6.49, "lower_mark_eV": -10.1, "upper_mark_eV": -3.9}, "In 5p": {"electrons_per_atom": 2.1, "centre_eV": null, "lower_mark_eV": null, "upper_mark_eV": -1.7}, "Sb 5s": {"electrons_per_atom": 1.7, "centre_eV": -9.17, "lower_mark_eV": -10.2, "upper_mark_eV": -4.9}, "Sb 5p": {"electrons_per_atom": 4.2, "centre_eV": -2.36, "lower_mark_eV": -4.9, "upper_mark_eV": -0.9}}, "shares_within_0.3_eV_of_the_valence_band_top_percent": {"Sb 5p": 83, "Ba 5d": 7, "In 5p": 3, "Sb 5s": 2, "In 5s": 2, "the rest": 3}, "shares_within_0.3_eV_of_the_conduction_band_bottom_percent": {"Ba 5d": 60, "Sb 5p": 13, "In 5p": 8, "In 5s": 8, "Sb 5s": 3, "the rest": 9}, "shares_of_the_highest_filled_state_percent": {"Sb 5p": 89, "Ba 5d": 3, "Sb 5s": 2, "In 5p": 2, "the rest": 4}, "shares_of_the_lowest_empty_state_percent": {"Ba 5d": 55, "In 5s": 10, "Sb 5p": 10, "In 5p": 9, "Sb 5s": 4, "the rest": 11}}, "ground_state": {"method": "r²SCAN+rVV10", "program": "our DFT code", "energy_above_hull_meV_per_atom": 0, "magnetic_order": "none"}, "notes_on_the_results": {"notes": ["Part of In 5p lies far down, among the s bands, which pull its lower mark down to −9.5 eV, and can pull its centre too, which comes out at −4.22 eV, so neither is given as a value.", "The highest energy at which Ba 5p holds most of the states is −14.22 eV, and the next band begins 3.40 eV above that.", "The remaining notes are on the crystal's structure and ground state.", "An estimate puts this formula's other structure higher. It rests on a stored DFT result in our DFT code's r²SCAN, shifted by a fit to the scale of our DFT code's r²SCAN+rVV10. Only the shift depends on a structure that a learned potential relaxed.", "In r²SCAN+rVV10, a gap as narrow as this crystal's is often half the real one, or less."]}, "run_times": {"this_property": ["Our DFT code, r²SCAN+rVV10 single point with density of states, 2 runs (5 atoms, 7×7×7 k-mesh, 13×13×13 k-mesh for the density of states): 20 to 22 s each on 16 vCPUs (Intel Xeon).", "Of these, the runs added for the analysis of the shells (methods run: r²SCAN+rVV10) used 5.3 vCPU-minutes.", "Of these, the runs added for the analysis of the band edges (methods run: r²SCAN+rVV10) used 5.9 vCPU-minutes.", "A calculation may also rest on runs that weren't added for it."]}}